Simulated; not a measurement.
{"formula": "La2GeO4(CO3)", "space_group": "P-1", "property": "Bader charges", "method": {"name": "r²SCAN, with Bader's analysis of the density", "program": "our DFT code", "known_error": "In our tests on over 100 crystals, our DFT code's and VASP's mean charges of an element differed by 0.01 e in the median, and by about 0.3 e at most, in perchlorates, where our DFT code's match a calculation with all the electrons."}, "notes": ["A Bader charge is not an oxidation state: in a salt it's usually smaller, and in an alloy it also counts how the atoms share the space.", "Our own script averages the atoms' charges, and gives any maximum of the density on a bond between two like atoms of a non-metal or metalloid to those atoms.", "The remaining notes are on the crystal's structure and ground state.", "The gap in r²SCAN is typically 20 to 30% too narrow, by our tests."], "structure": {"cell": {"a": 6.822, "b": 6.882, "c": 7.107, "alpha": 94.92, "beta": 117.62, "gamma": 90.9}, "sites": [["La", "2i", 0.2105, 0.3665, 0.2922], ["La", "2i", 0.2482, 0.1002, 0.7917], ["Ge", "2i", 0.255, 0.8537, 0.273], ["C", "2i", 0.3225, 0.5961, 0.7697], ["O", "2i", 0.0046, 0.719, 0.0929], ["O", "2i", 0.1589, 0.0323, 0.4018], ["O", "2i", 0.1871, 0.7268, 0.7593], ["O", "2i", 0.2394, 0.4258, 0.665], ["O", "2i", 0.3815, 0.9802, 0.1516], ["O", "2i", 0.4113, 0.6836, 0.4388], ["O", "2i", 0.468, 0.3691, 0.1211]], "relaxed_in": "r²SCAN", "starting_structure": "a guess, made by putting other elements into another crystal's structure, and relaxing or resizing it with learned potentials"}, "values": {"mean_charges_e": {"La": 2.27, "Ge": 2.42, "C": 2.38, "O": -1.33}, "mean_basin_volumes_Å3": {"La": 18.1, "Ge": 8.1, "C": 2.9, "O": 14.3}}, "ground_state": {"method": "r²SCAN", "program": "our DFT code", "energy_above_hull_meV_per_atom": 0, "magnetic_order": "none"}, "run_times": {"this_property": ["Our DFT code, r²SCAN single point with Bader charges (22 atoms, 150 k-points): 18 s on 16 vCPUs (AMD EPYC)."]}}